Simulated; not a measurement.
{"formula": "AgMnCrS4", "space_group": "Imma", "property": "a calculation that gave no result", "of": {"calculation": "magnetocrystalline anisotropy", "settings": {"functional": "r2SCAN", "self-consistent": false}}, "method": {"name": "magnetocrystalline anisotropy, for the crystal as relaxed in r²SCAN", "program": "dft"}, "notes": ["The remaining notes are on the crystal's structure and ground state.", "Without a U, r²SCAN can turn an insulating sulfide or selenide with moments into a metal, as r²SCAN did GaV₄S₈ in our tests, though most such metals had no gap in HSE06 either.", "r²SCAN can give a metal moments that are too large, or that the real one lacks, and can choose the wrong order."], "structure": {"cell": {"a": 7.204, "b": 7.177, "c": 10.096}, "sites": [["Ag", "4e", 0, 0.25, 0.6218], ["Mn", "4c", 0.25, 0.25, 0.25], ["Cr", "4a", 0, 0, 0], ["S", "8h", 0, 0.0302, 0.2381], ["S", "8i", 0.2209, 0.25, 0.0156]], "relaxed_in": "r²SCAN", "starting_structure": "a guess, made by putting other elements into another crystal's structure, and relaxing or resizing it with learned potentials"}, "ground_state": {"method": "r²SCAN", "program": "dft", "energy_above_hull_meV_per_atom": 0, "magnetic_order": "ferromagnetic"}, "notes_on_the_results": {"notes": ["The anisotropy is not settled, since the spins' response to spin–orbit coupling comes out unstable. An unstable response may be the method's fault, or the calculated collinear order may be no minimum."]}, "run_times": {"this_calculation": ["r²SCAN single point with force-theorem magnetic anisotropy, stopped by an error, 3 runs (14 atoms, 180 k-points, spin-polarised): 50 s to 1.8 min each on 16 vCPUs (AMD EPYC), summing to 3.5 min."]}}